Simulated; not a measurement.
{"title": "Ordered monolayers of R–C≡CH (R = octadecyl) on bare Mo(110)", "method": "Plane-wave PAW DFT in VASP 6.6.1, at 0 K with no vibrations. rev-vdW-DF2 relaxed the structures, and r²SCAN+rVV10, optB88-vdW and BEEF-vdW are single points on those. The three vdW-DFs use VASP's recommended PAW datasets at 500 eV, and r²SCAN+rVV10 harder ones at 600 eV. The single points have real-space projectors, a dipole correction and on a metal a finer mesh of k-points than the relaxations. Smearing is Gaussian, of 0.15 eV on a metal and otherwise 0.03, and energies are extrapolated to none. At each density, rigid molecules with extended chains were packed from random starts, the learned potential PET-MAD-S with D3 relaxed and varied the best of those, and DFT relaxed the lowest few. The free molecule is the lowest of up to four conformers, with its chain extended.", "known_errors": "This kind of calculation missed our marks against measured monolayers, each of which was compared at its measured density, or else at the one with the lowest energy per molecule. For 33 layers the change of work function was off by 0.5 to 0.6 eV (69 to 87%, by the functional), mostly too negative, which is about as poor as guessing one value. Only 8 of those were measured from a clean face, and there rev-vdW-DF2 was off by 0.4 eV (56%). The tilts of 22 were off by 23° (109%), mostly too large. The thicknesses of 13 were off by 18%, and the densities of 18 by 19%, both mostly too small. The energies are unchecked. A second, harder search of 55 random layers found a packing over 0.1 eV lower for 3 of them, by up to 0.3 eV (16%). It moved their changes of work function, which depend strongly on the packing, by about 0.14 eV (12%) on average, and by up to 1.6 eV. Finer k-points moved 16 layers' energies by at most 0.02 eV (0.3% on average). The layer is a perfect crystal with at most three molecules in its cell, on a flat face. So small a cell can space the heads unevenly, which overstates a layer's crowding. A real layer has disordered chains, domains and pinholes, and may rebuild the face, as thiolates do on Cu, Ag and Au by binding adatoms. The search started from the stated form of the head, with acidic protons free to move, so another form may be lower. No barrier to forming the layer, or to its falling apart, was calculated. The energies leave out the entropy that a gas loses on binding, and any solvent, so they don't by themselves say which density forms. ", "face": {"name": "bare Mo(110)", "made": "The slab was cut from the bulk crystal, with 4 atomic layers. The lowest 2 are held at the bulk's places. It keeps the lattice constants of r²SCAN+rVV10, and was relaxed again in each layer's own cell."}, "molecule": {"formula": "C₂₀H₃₈", "smiles": "C#CCCCCCCCCCCCCCCCCCC", "R": "octadecyl"}, "equation": "R–C≡CH → RCC* + ½ H₂", "notation": "* marks what is on the face, and a negative energy is downhill from the clean face and the gas. A tilt is from the face's normal, and the thickness runs from the clean face's highest atom to each molecule's highest, both other than H, and is averaged over the cell's molecules. The change of work function is that of the vacuum level over the face, against that under the slab.", "layers": [{"molecules_per_nm²": 4.77, "area_per_molecule_Å²": 21.0, "molecules_in_the_cell": 1, "k_points": "9×10", "energy_of_the_equation_per_molecule_eV": {"rev-vdW-DF2": -4.83, "r²SCAN+rVV10": -5.1, "optB88-vdW": -5.28, "BEEF-vdW": -4.1}, "energy_per_area_in_rev-vdW-DF2_eV_per_nm²": -23.0, "change_of_work_function_eV": {"rev-vdW-DF2": -0.86, "r²SCAN+rVV10": -0.88, "optB88-vdW": -0.82, "BEEF-vdW": -0.7}, "work_function_of_the_clean_slab_eV": {"rev-vdW-DF2": 4.82, "r²SCAN+rVV10": 4.76, "optB88-vdW": 4.85, "BEEF-vdW": 4.79}, "tilt_of_each_tail_degrees": [33], "thickness_Å": 21.1, "gauche_bonds_within_the_cell's_tails": 0, "each_molecule's_bonds_to_the_face_Å": ["C–Mo 2.00, C–Mo 2.15, C–Mo 2.15, C–Mo 2.17, C–Mo 2.41, C–Mo 2.44"], "packings_relaxed_with_the_potential": 57, "DFT's_other_packings_above_it_eV_per_molecule": [0.0, 0.01]}, {"molecules_per_nm²": 4.09, "area_per_molecule_Å²": 24.5, "molecules_in_the_cell": 2, "k_points": "4×9", "energy_of_the_equation_per_molecule_eV": {"rev-vdW-DF2": -4.81, "r²SCAN+rVV10": -5.05, "optB88-vdW": -5.23, "BEEF-vdW": -4.2}, "energy_per_area_in_rev-vdW-DF2_eV_per_nm²": -19.7, "change_of_work_function_eV": {"rev-vdW-DF2": -0.89, "r²SCAN+rVV10": -0.93, "optB88-vdW": -0.86, "BEEF-vdW": -0.75}, "work_function_of_the_clean_slab_eV": {"rev-vdW-DF2": 4.83, "r²SCAN+rVV10": 4.77, "optB88-vdW": 4.85, "BEEF-vdW": 4.8}, "tilt_of_each_tail_degrees": [42, 41], "thickness_Å": 19.0, "gauche_bonds_within_the_cell's_tails": 0, "each_molecule's_bonds_to_the_face_Å": ["C–Mo 2.00, C–Mo 2.16, C–Mo 2.16, C–Mo 2.16, C–Mo 2.39, C–Mo 2.46", "C–Mo 2.00, C–Mo 2.15, C–Mo 2.15, C–Mo 2.15, C–Mo 2.40, C–Mo 2.45"], "packings_relaxed_with_the_potential": 78, "DFT's_other_packings_above_it_eV_per_molecule": [0.11, 0.16]}, {"molecules_per_nm²": 3.58, "area_per_molecule_Å²": 28.0, "molecules_in_the_cell": 1, "k_points": "8×8", "energy_of_the_equation_per_molecule_eV": {"rev-vdW-DF2": -4.91, "r²SCAN+rVV10": -5.19, "optB88-vdW": -5.31, "BEEF-vdW": -4.2}, "energy_per_area_in_rev-vdW-DF2_eV_per_nm²": -17.6, "change_of_work_function_eV": {"rev-vdW-DF2": -0.88, "r²SCAN+rVV10": -0.92, "optB88-vdW": -0.84, "BEEF-vdW": -0.74}, "work_function_of_the_clean_slab_eV": {"rev-vdW-DF2": 4.82, "r²SCAN+rVV10": 4.76, "optB88-vdW": 4.85, "BEEF-vdW": 4.79}, "tilt_of_each_tail_degrees": [50], "thickness_Å": 16.7, "gauche_bonds_within_the_cell's_tails": 0, "each_molecule's_bonds_to_the_face_Å": ["C–Mo 2.04, C–Mo 2.16, C–Mo 2.17, C–Mo 2.21, C–Mo 2.34, C–Mo 2.35"], "packings_relaxed_with_the_potential": 75, "DFT's_other_packings_above_it_eV_per_molecule": [0.01, 0.12]}], "between_the_densities": {"molecules_per_nm²_with_the_lowest_energy_per_molecule": {"rev-vdW-DF2": 3.58, "r²SCAN+rVV10": 3.58, "optB88-vdW": 3.58, "BEEF-vdW": 3.58}, "one_density_is_within_0.05_eV_of_the_lowest_in_every_method": true, "energy_of_each_added_molecule_eV": {"from 3.58 to 4.09 per nm²": {"rev-vdW-DF2": -4.1, "r²SCAN+rVV10": -4.1, "optB88-vdW": -4.7, "BEEF-vdW": -4.2}, "from 4.09 to 4.77 per nm²": {"rev-vdW-DF2": -4.9, "r²SCAN+rVV10": -5.4, "optB88-vdW": -5.5, "BEEF-vdW": -3.5}}, "note": "An added molecule's energy is a small difference between two layers, which magnifies their errors several times."}, "structure_of_one_layer": {"molecules_per_nm²": 4.77, "cell_Å": [[0.908, 5.134, 0.0], [-3.63, 2.567, 0.0], [0.0, 0.0, 54.0]], "atoms_Å": ["Mo -2.72 3.85 1.00 held", "Mo -1.82 5.13 3.22 held", "Mo -1.81 1.28 5.46", "Mo -0.89 2.57 7.62", "Mo 0.00 3.85 1.00 held", "Mo 0.00 0.00 3.22 held", "Mo -2.72 3.84 5.44", "Mo -1.81 5.13 7.62", "Mo -1.82 1.28 1.00 held", "Mo -0.91 2.57 3.22 held", "Mo 0.01 3.86 5.45", "Mo -0.03 0.03 7.75", "C -2.34 1.66 8.93", "C -1.26 0.86 9.33", "C -1.01 0.57 10.80", "C 0.21 1.27 11.41", "C 0.37 0.89 12.88", "C 1.62 1.46 13.55", "C 1.76 1.01 15.01", "C 3.02 1.53 15.70", "C 3.14 1.05 17.15", "C 4.41 1.55 17.85", "C 4.53 1.06 19.30", "C 5.78 1.56 20.01", "C 5.89 1.07 21.45", "C 7.14 1.57 22.18", "C 7.24 1.08 23.62", "C 8.49 1.57 24.35", "C 8.59 1.07 25.79", "C 9.83 1.57 26.52", "C 9.93 1.07 27.96", "C 11.17 1.59 28.69", "H -0.88 -0.53 10.92", "H -1.92 0.85 11.38", "H 1.11 0.98 10.84", "H 0.10 2.36 11.30", "H 0.40 -0.22 12.96", "H -0.52 1.21 13.45", "H 1.61 2.56 13.50", "H 2.52 1.14 12.99", "H 1.75 -0.10 15.05", "H 0.87 1.34 15.58", "H 3.91 1.21 15.13", "H 3.02 2.64 15.68", "H 3.13 -0.06 17.17", "H 2.25 1.38 17.72", "H 4.43 2.66 17.84", "H 5.30 1.23 17.28", "H 3.63 1.38 19.87", "H 4.51 -0.05 19.31", "H 5.80 2.67 19.99", "H 6.68 1.24 19.44", "H 5.88 -0.04 21.47", "H 4.99 1.39 22.02", "H 7.15 2.68 22.16", "H 8.04 1.25 21.61", "H 6.34 1.39 24.18", "H 7.23 -0.03 23.63", "H 9.39 1.26 23.79", "H 8.50 2.68 24.34", "H 7.68 1.38 26.35", "H 8.58 -0.04 25.79", "H 10.74 1.27 25.96", "H 9.83 2.68 26.53", "H 9.94 -0.04 27.96", "H 9.02 1.35 28.52", "H 12.09 1.31 28.16", "H 11.15 2.70 28.75", "H 11.23 1.20 29.72"]}, "run_times": ["rev-vdW-DF2 relaxation of a molecule in VASP, with the learned potential PET-MAD-S choosing the steps (58 atoms): 592 s on 32 vCPUs (AMD EPYC).", "single points of a molecule in VASP, in rev-vdW-DF2, optB88-vdW, BEEF-vdW (58 atoms): 453 s on 32 vCPUs (Intel Xeon).", "single points of a molecule in VASP, in r²SCAN+rVV10 (58 atoms): 410 s on 32 vCPUs (AMD EPYC).", "rev-vdW-DF2 relaxation of a molecule in VASP, with the learned potential PET-MAD-S choosing the steps (2 atoms): 160 s on 8 vCPUs (AMD EPYC).", "single points of a molecule in VASP, in rev-vdW-DF2, optB88-vdW, BEEF-vdW (2 atoms): 206 s on 8 vCPUs (AMD EPYC).", "single points of a molecule in VASP, in r²SCAN+rVV10 (2 atoms): 183 s on 8 vCPUs (AMD EPYC).", "search over packings with the learned potential PET-MAD-S and D3, 2 runs (69 to 73 atoms): 304 to 432 s each on 16 vCPUs (AMD EPYC).", "rev-vdW-DF2 relaxation in VASP, with the learned potential PET-MAD-S choosing the steps, 10 runs (69 to 142 atoms): 1,620 to 7,267 s each on 32 vCPUs (AMD EPYC, Intel Xeon).", "rev-vdW-DF2 relaxation in VASP, with the learned potential PET-MAD-S choosing the steps, 9 runs (12 to 28 atoms): 860 to 4,105 s each on 16 vCPUs (AMD EPYC, Intel Xeon).", "single points in VASP, in rev-vdW-DF2, optB88-vdW, BEEF-vdW, 6 runs (69 to 142 atoms): 1,479 to 9,459 s each on 32 vCPUs (AMD EPYC, Intel Xeon).", "single points in VASP, in r²SCAN+rVV10, 6 runs (12 to 142 atoms): 2,412 to 8,652 s each on 32 vCPUs (AMD EPYC, Intel Xeon).", "single points in VASP, in rev-vdW-DF2, with spin, 3 runs (69 to 142 atoms): 918 to 1,857 s each on 32 vCPUs (AMD EPYC).", "single points in VASP, in rev-vdW-DF2, optB88-vdW, BEEF-vdW, 6 runs (12 to 28 atoms): 2,062 to 6,541 s each on 16 vCPUs (AMD EPYC).", "search over packings with the learned potential PET-MAD-S and D3 (142 atoms): 834 s on 32 vCPUs (AMD EPYC)."]}